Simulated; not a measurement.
{"title": "Ar dissolved in TiN, between its sites and at its vacancies", "series": ["Ar in conducting nitrides, at vacancies", "Ar in conducting nitrides, between the sites", "Light impurities in TiN, at N vacancies", "Light impurities in TiN, at Ti vacancies", "Light impurities in TiN, between the sites"], "method": "Plane-wave PAW DFT in VASP 6.6.1, in a neutral periodic cell of the ideal crystal, of fixed size, with no spin–orbit coupling. The supercells have no spin, though PBEsol tested the guest's main structures for a moment. The learned potentials PET-OMat-S 1.0 and PET-MAD-S 1.6 proposed structures and shaped the optimiser's steps, and give none of the values. r²SCAN relaxed them with quicker settings: a coarse 2×2×2 k-mesh, a smearing of 0.2 eV, a cutoff of 400 eV, and softer PAW datasets, some with fewer semicore shells. Those also gave the guest's force constants, by central differences with the host held still. Its final energies are single points at 500 eV, with the recommended or harder datasets, on a 5×5×5 mesh in the coarse mesh's density (Harris's energy), extrapolated from a smearing of 0.1 eV to none. For those each structure was given any symmetry that it had within 0.1 Å, and stretched to those datasets' lattice, which was relaxed at 800 eV. r²SCAN+rVV10, PBEsol and RPBE gave single points at those structures on the coarse mesh, stretched to each one's own lattice (for r²SCAN+rVV10 only to first order, by the pressure), and take r²SCAN's correction for the mesh and its force constants. Each relaxed its own gases and elements.", "search": "Each potential relaxed the guest from starts all over the crystal and within 2.8 Å of each vacancy, and shook the lowest forms. Forms with a neighbour of another element in the vacancy, and the guest at that neighbour's site, were also sought. r²SCAN screened the unlike low ones by single points, and relaxed the likeliest. A lower form can be missed, and the guest meets no other defect or guest. Twenty random cases were searched again, harder and from another seed but with the same potentials. They gave no lower interstitial, and one trap that was 0.04 eV lower. ", "definitions": "A solution energy is that of putting one guest atom in the crystal, in the lowest form found, and is positive where that costs energy. It's static unless it has the zero-point energies, of the guest and the gas alone. At a vacancy the guest may take the empty site or lie beside it, and the removed atom joins its own pure element (N₂ gas; hexagonal close-packed Ti), so those energies are lower in a crystal that is poor in that element, and the sites are not for one equilibrium. A binding energy is that gained when an interstitial guest meets a vacancy that is already there. A solubility is the guests per host atom in equilibrium with 1 bar of each named gas, for an ideal gas and guests that don't meet. Above about −2 it only says how far the guest's activity must fall for the solution to be dilute, and any compound that the guest forms with the host would cap it. Values at a temperature count the guest's own harmonic vibrations and its equivalent places, but not the host's vibrations, expansion, melting or changes of phase, which can be worth a decade or two. A relaxation volume is the defect's swelling of the crystal at a fixed shape: the rise in the cell's pressure times its volume, over the bulk modulus for an even scaling of the perfect crystal. A free crystal's can differ much where the crystal is anisotropic or its atoms shift under pressure, and a small one even in sign. The strain energy is roughly what the even swelling would release, and hasn't been taken off.", "known_errors": "We found no sound measurement for this sort of guest and host, so these values are unchecked. In tests, a still finer mesh moved solution and binding energies by up to 0.07 eV (6%) in eight cases, harder datasets at 600 eV by up to 0.04 eV (1%) in six, and a self-consistent density moved five solution energies by up to 0.03 eV (1%). Seventeen metals' vacancies were within 3% of a second program's. The fine mesh's own correction can be 0.6 eV (20 to 60%), so the other methods, which borrow it, aren't wholly independent. The cell's size wasn't tested. Relaxation volumes come from the coarse mesh, and were up to 12% off for five interstitials, and probably about 20% for copper's vacancy, though one doubtful test gave 50%.", "doubts": ["Some of these results are doubtful; see the notes after them."], "host": {"name": "TiN", "structure": "rock salt", "space_group": "Fm-3m (225)", "r²SCAN lattice constants, Å": [4.239, 4.239, 4.239], "r²SCAN bulk modulus, under a uniform stretch with no relaxation, GPa": 293, "supercell": "128 sites, about 12 Å or more from their images", "formation energy, eV per atom": {"r²SCAN": -1.93, "r²SCAN+rVV10": -2.02, "PBEsol": -1.93, "RPBE": -1.51}, "r²SCAN mean Bader charges, e": {"Ti": 1.81, "N": -1.81}}, "forms": {"as an interstitial": {"solution energy, eV": {"from Ar gas": {"static": {"r²SCAN": 14.78, "r²SCAN+rVV10": 14.76, "PBEsol": 14.17, "RPBE": 14.23}, "with zero-point energies": {"r²SCAN": 14.84, "r²SCAN+rVV10": 14.82, "PBEsol": 14.22, "RPBE": 14.29}}}, "agreement": "r²SCAN, r²SCAN+rVV10, PBEsol and RPBE put the static solution energy from Ar gas from 14.17 to 14.78 eV, a spread of 4% of r²SCAN's value.", "log₁₀ of the solubility in this form": {"under Ar": {"100 °C": {"r²SCAN": -206.0, "r²SCAN+rVV10": -205.8, "PBEsol": -197.7, "RPBE": -198.6}, "400 °C": {"r²SCAN": -116.9, "r²SCAN+rVV10": -116.7, "PBEsol": -112.3, "RPBE": -112.7}, "800 °C": {"r²SCAN": -75.5, "r²SCAN+rVV10": -75.4, "PBEsol": -72.6, "RPBE": -72.9}}}, "r²SCAN's lowest form": {"form": "The guest is on a site of N, 0.22 Å from its centre. An atom of N (2.3 Å from the guest) lies off the sites, or shares one.", "guest's nearest atoms' distances, Å": {"N": [2.31, 2.77, 2.86, 2.86, 2.89, 2.89], "Ti": [2.33, 2.33, 2.41, 2.44, 2.6, 2.6]}, "guest's Bader charge, e": -0.2, "guest's Bader volume, Å³": 13.5, "quanta of the guest's vibrations, meV": [30, 35, 42], "relaxation volume, Å³": 25.0, "strain energy of the fixed cell, eV": 0.47, "atoms around the guest (x y z from it, Å)": "N 0.26 -1.62 1.62; Ti 0.02 -0.16 -2.32; Ti 0.02 2.32 0.16; Ti -2.40 -0.19 0.19; Ti 2.43 -0.17 0.17; Ti 0.04 -2.59 -0.05; Ti 0.04 0.05 2.59; N 0.01 1.96 -1.96; N -2.09 -0.16 -1.95; N -2.09 1.95 0.16; N 2.12 1.96 0.15; N 2.12 -0.15 -1.96; N 0.02 2.01 2.27; N 0.02 -2.27 -2.01; N -2.07 -2.28 0.15; N -2.07 -0.15 2.28; N 2.19 -0.09 2.29; N 2.19 -2.29 0.09; Ti -2.09 1.95 -1.95; Ti 2.12 1.95 -1.95"}, "other low forms": [{"static energy over that form, eV": {"r²SCAN": 0.07, "r²SCAN+rVV10": 0.05, "PBEsol": 0.24, "RPBE": 0.21}, "in r²SCAN": {"form": "The guest is on a site of N, 0.55 Å from its centre. An atom of N (2.2 Å from the guest) lies off the sites, or shares one.", "guest's nearest atoms' distances, Å": {"N": [2.21, 2.6, 2.6, 2.6], "Ti": [2.23, 2.23, 2.23, 2.69, 2.69, 2.69]}, "guest's Bader charge, e": -0.22, "guest's Bader volume, Å³": 12.8, "quanta of the guest's vibrations, meV": [42, 42, 49], "relaxation volume, Å³": 25.0, "strain energy of the fixed cell, eV": 0.47, "atoms around the guest (x y z from it, Å)": "N -1.27 -1.27 1.27; Ti -0.36 -0.36 -2.17; Ti -0.36 2.17 0.36; Ti 2.17 -0.36 0.36; N 1.82 1.82 0.32; N 1.82 -0.32 -1.82; N -0.32 1.82 -1.82; Ti -2.65 -0.32 0.32; Ti -0.32 -2.65 0.32; Ti -0.32 -0.32 2.65; N -0.32 1.79 2.43; N -0.32 -2.43 -1.79; N 1.79 -0.32 2.43; N 1.79 -2.43 0.32; N -2.43 -0.32 -1.79; N -2.43 1.79 0.32; Ti 1.81 1.81 -1.81"}}]}, "at the N vacancy": {"lone vacancy's formation energy, eV": {"r²SCAN": 3.05, "r²SCAN+rVV10": 3.25, "PBEsol": 2.83, "RPBE": 2.11}, "solution energy, with the making of the vacancy, eV": {"from Ar gas": {"static": {"r²SCAN": 11.22, "r²SCAN+rVV10": 11.27, "PBEsol": 10.66, "RPBE": 10.47}, "with zero-point energies": {"r²SCAN": 11.27, "r²SCAN+rVV10": 11.32, "PBEsol": 10.71, "RPBE": 10.52}}}, "binding energy, eV": {"static": {"r²SCAN": 6.62, "r²SCAN+rVV10": 6.75, "PBEsol": 6.34, "RPBE": 5.88}, "with zero-point energies": {"r²SCAN": 6.63, "r²SCAN+rVV10": 6.75, "PBEsol": 6.34, "RPBE": 5.88}}, "agreement": "r²SCAN, r²SCAN+rVV10, PBEsol and RPBE put the static binding energy from 5.88 to 6.75 eV, a spread of 13% of r²SCAN's value.", "log₁₀ of the vacancies per host atom that would trap half of the guests": {"100 °C": {"r²SCAN": -88.4, "r²SCAN+rVV10": -90.1, "PBEsol": -84.6, "RPBE": -78.4}, "400 °C": {"r²SCAN": -48.6, "r²SCAN+rVV10": -49.5, "PBEsol": -46.4, "RPBE": -43.0}, "800 °C": {"r²SCAN": -30.1, "r²SCAN+rVV10": -30.7, "PBEsol": -28.8, "RPBE": -26.6}}, "in r²SCAN": {"form": "The guest is on a site of N, 0.0 Å from its centre.", "guest's nearest atoms' distances, Å": {"Ti": [2.43, 2.43, 2.43, 2.43, 2.43, 2.43], "N": [2.98, 2.98, 2.98, 2.98, 2.98, 2.98, 2.98, 2.98, 2.98, 2.98, 2.98, 2.98]}, "guest's Bader charge, e": -0.23, "guest's Bader volume, Å³": 14.0, "quanta of the guest's vibrations, meV": [33, 33, 33], "relaxation volume, Å³": 14.9, "strain energy of the fixed cell, eV": 0.17, "atoms around the guest (x y z from it, Å)": "Ti -2.43 0.00 0.00; Ti 0.00 -2.43 0.00; Ti 0.00 0.00 2.43; Ti 0.00 0.00 -2.43; Ti 0.00 2.43 0.00; Ti 2.43 0.00 0.00; N 0.00 2.10 2.10; N 0.00 -2.10 -2.10; N 2.10 0.00 2.10; N 2.10 -2.10 0.00; N -2.10 0.00 -2.10; N -2.10 2.10 0.00; N 2.10 2.10 0.00; N 2.10 0.00 -2.10; N 0.00 2.10 -2.10; N -2.10 -2.10 0.00; N -2.10 0.00 2.10; N 0.00 -2.10 2.10"}}, "at the Ti vacancy": {"lone vacancy's formation energy, eV": {"r²SCAN": 3.05, "r²SCAN+rVV10": 3.24, "PBEsol": 3.66, "RPBE": 2.8}, "solution energy, with the making of the vacancy, eV": {"from Ar gas": {"static": {"r²SCAN": 11.24, "r²SCAN+rVV10": 11.22, "PBEsol": 11.61, "RPBE": 11.19}, "with zero-point energies": {"r²SCAN": 11.31, "r²SCAN+rVV10": 11.28, "PBEsol": 11.67, "RPBE": 11.25}}}, "binding energy, eV": {"static": {"r²SCAN": 6.59, "r²SCAN+rVV10": 6.79, "PBEsol": 6.22, "RPBE": 5.84}, "with zero-point energies": {"r²SCAN": 6.59, "r²SCAN+rVV10": 6.78, "PBEsol": 6.21, "RPBE": 5.83}}, "agreement": "r²SCAN, r²SCAN+rVV10, PBEsol and RPBE put the static binding energy from 5.84 to 6.79 eV, a spread of 14% of r²SCAN's value.", "log₁₀ of the vacancies per host atom that would trap half of the guests": {"100 °C": {"r²SCAN": -87.8, "r²SCAN+rVV10": -90.4, "PBEsol": -82.7, "RPBE": -77.6}, "400 °C": {"r²SCAN": -48.1, "r²SCAN+rVV10": -49.5, "PBEsol": -45.3, "RPBE": -42.5}, "800 °C": {"r²SCAN": -29.7, "r²SCAN+rVV10": -30.6, "PBEsol": -28.0, "RPBE": -26.2}}, "in r²SCAN": {"form": "The guest is on a site of Ti, 0.0 Å from its centre.", "guest's nearest atoms' distances, Å": {"N": [2.39, 2.39, 2.39, 2.39, 2.39, 2.39], "Ti": [2.99, 2.99, 2.99, 2.99, 2.99, 2.99, 2.99, 2.99, 2.99, 2.99, 2.99, 2.99]}, "guest's Bader charge, e": -0.17, "guest's Bader volume, Å³": 13.5, "quanta of the guest's vibrations, meV": [40, 40, 40], "relaxation volume, Å³": 11.6, "strain energy of the fixed cell, eV": 0.1, "atoms around the guest (x y z from it, Å)": "N 2.39 0.00 0.00; N 0.00 2.39 0.00; N 0.00 0.00 -2.39; N 0.00 0.00 2.39; N 0.00 -2.39 0.00; N -2.39 0.00 0.00; Ti 0.00 2.11 2.11; Ti 0.00 -2.11 -2.11; Ti 2.11 0.00 2.11; Ti 2.11 -2.11 0.00; Ti -2.11 0.00 -2.11; Ti -2.11 2.11 0.00; Ti 2.11 2.11 0.00; Ti 2.11 0.00 -2.11; Ti 0.00 2.11 -2.11; Ti -2.11 -2.11 0.00; Ti -2.11 0.00 2.11; Ti 0.00 -2.11 2.11"}}}, "notes_on_the_results": {"doubts": ["The fixed cell holds 0.47 eV of strain with the lowest interstitial, and in a larger one its energy would probably be lower by half of that or more."]}, "run_times": ["a perfect crystal, relaxed in r²SCAN in VASP, 3 runs (2 atoms): 111 to 251 s each on 32 vCPUs (AMD EPYC).", "a perfect crystal, relaxed in PBEsol in VASP, 2 runs (2 atoms): 52 to 151 s each on 32 vCPUs (AMD EPYC).", "a perfect crystal, relaxed in RPBE in VASP, 2 runs (2 atoms): 71 to 138 s each on 32 vCPUs (AMD EPYC).", "a perfect crystal, relaxed in r²SCAN+rVV10 in VASP, 2 runs (2 atoms): 106 to 262 s each on 32 vCPUs (AMD EPYC).", "a reference gas, relaxed in r²SCAN in VASP, with its vibrations, 2 runs (1 to 2 atoms): 55 to 351 s each on 16 vCPUs (AMD EPYC).", "a reference gas, relaxed in PBEsol in VASP, with its vibrations, 2 runs (1 to 2 atoms): 25 to 131 s each on 16 vCPUs (AMD EPYC, Intel Xeon).", "a reference gas, relaxed in RPBE in VASP, with its vibrations, 2 runs (1 to 2 atoms): 31 to 185 s each on 16 vCPUs (AMD EPYC).", "a reference gas, relaxed in r²SCAN+rVV10 in VASP, with its vibrations, 2 runs (1 to 2 atoms): 80 to 1,448 s each on 16 vCPUs (AMD EPYC, Intel Xeon).", "single points in r²SCAN and r²SCAN+rVV10 in VASP, with Bader charges by critic2, and r²SCAN's levels on the fine mesh, 8 runs (127 to 129 atoms): 2,379 to 6,406 s each on 32 vCPUs (AMD EPYC, Intel Xeon).", "a PBEsol single point in VASP, on the coarse mesh, 8 runs (127 to 129 atoms): 784 to 1,161 s each on 16 vCPUs (AMD EPYC, Intel Xeon).", "a RPBE single point in VASP, on the coarse mesh, 8 runs (127 to 129 atoms): 922 to 1,544 s each on 16 vCPUs (AMD EPYC, Intel Xeon).", "a search for forms and paths with the learned potential PET-OMat-S 1.0, which only proposes structures (129 atoms): 717 s on 8 vCPUs (Intel Xeon).", "a search for forms and paths with the learned potential PET-MAD-S 1.6, which only proposes structures (129 atoms): 5,954 s on 8 vCPUs (AMD EPYC).", "the choice of the next runs, with any further paths from the learned potential PET-OMat-S 1.0, 3 runs: 2 to 5 s each on 4 vCPUs (AMD EPYC, Intel Xeon).", "a r²SCAN single point in VASP, to screen a proposed structure, 19 runs (129 atoms): 749 to 1,617 s each on 16 vCPUs (AMD EPYC, Intel Xeon).", "a r²SCAN relaxation in VASP, with the guest's force constants, 5 runs (128 to 129 atoms): 3,041 to 6,267 s each on 32 vCPUs (AMD EPYC, Intel Xeon).", "a r²SCAN search for a saddle in VASP, with the guest's force constants and a descent to its ends (129 atoms): 23,973 s on 32 vCPUs (AMD EPYC).", "PBEsol single points in VASP, with and without spin, 4 runs (128 to 129 atoms): 1,771 to 2,819 s each on 16 vCPUs (AMD EPYC, Intel Xeon).", "a search for single sites' forms with the learned potential PET-MAD-S 1.6, which only proposes structures, 2 runs (127 atoms): 473 to 630 s each on 4 vCPUs (AMD EPYC).", "a search for single sites' forms with the learned potential PET-OMat-S 1.0, which only proposes structures, 2 runs (127 atoms): 373 to 538 s each on 4 vCPUs (AMD EPYC).", "a r²SCAN relaxation in VASP, 2 runs (127 atoms): 1,274 to 1,331 s each on 32 vCPUs (AMD EPYC).", "a search for the guest's forms at a vacancy with the learned potential PET-OMat-S 1.0, which only proposes structures, 4 runs (128 atoms): 87 to 166 s each on 8 vCPUs (AMD EPYC, Intel Xeon).", "a search for the guest's forms at a vacancy with the learned potential PET-MAD-S 1.6, which only proposes structures, 2 runs (128 atoms): 101 to 230 s each on 8 vCPUs (AMD EPYC, Intel Xeon)."]}